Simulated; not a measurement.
{"series": "The ideal strength of B2 RuAl in tension along [1 0 0], by pressure", "what_changes": "the hydrostatic pressure", "about": "These values are gathered from the members' own records, and the series may have further members that aren't given here. A pair of members is compared in the methods that have both. The methods disagree on it if two put it in opposite orders, each by more than any stated margin, and it's otherwise too close to tell if one is within that margin. Signs are counted likewise. A percentage is null where the mean size is within the margin. Agreement between methods doesn't show that they're right.", "quantities": [{"quantity": "the peak stress, in GPa", "methods_and_checks": [{"for": ["-2 GPa", "4 GPa", "8 GPa"], "about": "The ideal strength is the first peak of the true stress against the engineering strain, along a path that keeps the cell's periodicity and the symmetry that the load leaves. It is an upper bound for a crystal with no defects, and real ones usually fail far below it. Each functional followed its own path in VASP 6.6.1 (a patched build). Values of this sort haven't been checked against measurements."}, {"for": ["0 GPa"], "about": "The ideal strength is the first peak of the true stress against the engineering strain, along a path that keeps the cell's periodicity and the symmetry that the load leaves. It is an upper bound for a crystal with no defects, and real ones usually fail far below it. Each functional followed its own path in VASP 6.6.1 (a patched build). On the cases calculated so far, the main method missed its check against published measurements, most of them taken from abstracts or at second hand: the limit in tension should be at least the strength of the best whiskers, nanowires and sheets, and was 2.4 times that at the median of 31 axes. But it was over 10% below in 5, mostly fcc metals along [1 1 0], whose measurements are themselves doubtful. Over all, the order was right in 84% of the pairs whose measurements differ by over 30%."}], "members": [{"member": "-2 GPa", "r2SCAN": 25.7, "PBEsol": 22.7, "RPBE": 20.6}, {"member": "0 GPa", "r2SCAN": 26.5, "PBEsol": 23.4, "RPBE": 21.3}, {"member": "4 GPa", "r2SCAN": 27.9, "PBEsol": 24.8, "RPBE": 22.7}, {"member": "8 GPa", "r2SCAN": 29.4, "PBEsol": 26.1, "RPBE": 24.0}], "agreement": {"margin": 0.2, "all methods": {"on_each_member's_sign": {"agree": 4, "disagree": 0}, "on_each_pair's_order": {"agree": 6, "disagree": 0}}, "PBEsol against r2SCAN": {"on_each_member's_sign": {"agree": 4, "disagree": 0}, "on_each_pair's_order": {"agree": 6, "disagree": 0}, "mean_difference": -3.12, "mean_absolute_difference_as_percent_of_the_mean_size": 11.4, "mean_absolute_difference_in_changes_between_members_as_percent_of_their_mean_size": 7.2}, "RPBE against r2SCAN": {"on_each_member's_sign": {"agree": 4, "disagree": 0}, "on_each_pair's_order": {"agree": 6, "disagree": 0}, "mean_difference": -5.22, "mean_absolute_difference_as_percent_of_the_mean_size": 19.1, "mean_absolute_difference_in_changes_between_members_as_percent_of_their_mean_size": 7.2}}}, {"quantity": "the strain at the peak, in per cent", "methods_and_checks": [{"for": ["-2 GPa", "4 GPa", "8 GPa"], "about": "The ideal strength is the first peak of the true stress against the engineering strain, along a path that keeps the cell's periodicity and the symmetry that the load leaves. It is an upper bound for a crystal with no defects, and real ones usually fail far below it. Each functional followed its own path in VASP 6.6.1 (a patched build). Values of this sort haven't been checked against measurements."}, {"for": ["0 GPa"], "about": "The ideal strength is the first peak of the true stress against the engineering strain, along a path that keeps the cell's periodicity and the symmetry that the load leaves. It is an upper bound for a crystal with no defects, and real ones usually fail far below it. Each functional followed its own path in VASP 6.6.1 (a patched build). On the cases calculated so far, the main method missed its check against published measurements, most of them taken from abstracts or at second hand: the limit in tension should be at least the strength of the best whiskers, nanowires and sheets, and was 2.4 times that at the median of 31 axes. But it was over 10% below in 5, mostly fcc metals along [1 1 0], whose measurements are themselves doubtful. Over all, the order was right in 84% of the pairs whose measurements differ by over 30%."}], "members": [{"member": "-2 GPa", "r2SCAN": 16.4, "PBEsol": 15.0, "RPBE": 15.0}, {"member": "0 GPa", "r2SCAN": 16.4, "PBEsol": 15.0, "RPBE": 15.0}, {"member": "4 GPa", "r2SCAN": 16.4, "PBEsol": 15.0, "RPBE": 15.0}, {"member": "8 GPa", "r2SCAN": 16.3, "PBEsol": 15.0, "RPBE": 15.0}], "agreement": {"margin": 2.0, "all methods": {"on_each_member's_sign": {"agree": 4, "disagree": 0}, "on_each_pair's_order": {"agree": 0, "disagree": 0, "too_close_to_tell": 6}}, "PBEsol against r2SCAN": {"on_each_member's_sign": {"agree": 4, "disagree": 0}, "on_each_pair's_order": {"agree": 0, "disagree": 0, "too_close_to_tell": 6}, "mean_difference": -1.37, "mean_absolute_difference_as_percent_of_the_mean_size": 8.4, "mean_absolute_difference_in_changes_between_members_as_percent_of_their_mean_size": null}, "RPBE against r2SCAN": {"on_each_member's_sign": {"agree": 4, "disagree": 0}, "on_each_pair's_order": {"agree": 0, "disagree": 0, "too_close_to_tell": 6}, "mean_difference": -1.37, "mean_absolute_difference_as_percent_of_the_mean_size": 8.4, "mean_absolute_difference_in_changes_between_members_as_percent_of_their_mean_size": null}}}]}